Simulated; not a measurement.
{"formula": "Ba7Pd(BO3)6", "space_group": "R-3", "property": "phonon spectrum", "method": {"name": "harmonic phonons by finite displacements in r²SCAN", "program": "The DFT code for the forces and phonopy 4.13 for the interpolation, with our own scripts for the force constants and sums", "known_error": "In our tests of r²SCAN on insulators without moments, the highest optical frequency at Γ, without any longitudinal shift, was typically 1.3% from the measured one (91 crystals) and the entropy at 298 K 1.2% (62), with nine in ten within about 6 and 4%, but one soft polar mode was 30% too low."}, "notes": ["The force constants are from frozen waves at 4 distinct wavevectors, on a superlattice that is at least 16 Å across.", "The LO–TO splitting is from Born charges and ε∞ found by perturbation theory with r²SCAN.", "The optical frequencies at Γ are without the shift of the longitudinal modes.", "The sums over the modes are given whether or not the crystal survives to each temperature, and leave out anharmonicity and thermal expansion.", "An instability between the calculated wavevectors could be missed, as could a weak one to a uniform strain.", "The Debye temperature is that of a Debye spectrum with the same mean frequency, and can lie far from the usual one, which rests on the sound waves.", "The dispersion's lines are in the reciprocal axes of the conventional cell, and run from Γ up to the wave that doubles the primitive cell. A point with * is interpolated, which is least sure for the lowest branches, and can make a real mode imaginary. At ζ = 0 the longitudinal modes have their shift for that direction. Only the lowest and the highest modes are listed, and … stands for the rest.", "Wavevectors q are in the reciprocal axes of the conventional cell. After ≡ comes the shortest equivalent one.", "The remaining notes are on the crystal's structure and ground state.", "In our tests on compounds of Rh, Ir, Pd, Pt or Au with oxygen or a halogen, the gap in r²SCAN was typically 30 to 50% narrower than HSE06's, which may itself be too wide."], "structure": {"cell": {"a": 13.068, "c": 9.537}, "sites": [["Ba", "3a", 0, 0, 0], ["Ba", "18f", 0.0365, 0.4678, 0.2994], ["Pd", "3b", 0, 0, 0.5], ["B", "18f", 0.057, 0.1881, 0.2545], ["O", "18f", 0.0096, 0.254, 0.2056], ["O", "18f", 0.0278, 0.1485, 0.3949], ["O", "18f", 0.0345, 0.866, 0.179]], "relaxed_in": "r²SCAN", "starting_structure": "a guess, made by putting other elements into another crystal's structure, and relaxing or resizing it with learned potentials"}, "values": {"has_imaginary_modes": false, "highest_frequency_cm-1": 1340, "optical_frequencies_at_gamma_cm-1": [61, 61, 66, 68, 71, 71, 81, 81, 83, 91, 96, 99, 99, 115, 115, 121, 129, 129, 134, 146, 146, 153, 159, 159, 168, 168, 173, 180, 193, 194, 194, 196, 196, 224, 240, 240, 246, 246, 250, 259, 259, 266, 266, 267, 272, 272, 284, 293, 293, 302, 302, 303, 308, 314, 332, 368, 368, 565, 565, 565, 583, 585, 585, 595, 595, 595, 601, 617, 617, 730, 730, 736, 740, 740, 747, 899, 899, 904, 904, 906, 906, 1116, 1136, 1136, 1142, 1142, 1192, 1301, 1301, 1313, 1313, 1320, 1323], "highest_longitudinal_frequency_at_gamma_cm-1": 1334, "frequencies_at_zone_boundary_cm-1": {"q = (1/2, 0, 1/2)": [45, 47, 49, 52, 60, 66, 67, 68, 76, 79, 81, 84, 89, 94, 97, 109, 113, 114, 115, 121, 132, 137, 137, 146, 153, 162, 165, 166, 169, 178, 178, 189, 190, 196, 202, 207, 225, 235, 241, 250, 251, 254, 258, 261, 267, 270, 270, 272, 274, 280, 292, 296, 301, 301, 306, 318, 319, 348, 368, 372, 563, 565, 568, 583, 584, 588, 590, 597, 603, 605, 612, 617, 730, 730, 737, 740, 744, 746, 898, 899, 904, 904, 907, 908, 1120, 1129, 1143, 1153, 1160, 1209, 1302, 1309, 1310, 1317, 1321, 1336], "q = (0, 1/2, 1) ≡ (1/2, 1/2, 0)": [48, 49, 52, 55, 55, 64, 71, 72, 76, 78, 81, 86, 87, 96, 97, 98, 105, 110, 115, 128, 128, 141, 142, 144, 148, 153, 162, 168, 170, 172, 181, 186, 190, 198, 203, 207, 228, 235, 246, 251, 253, 254, 260, 266, 268, 271, 272, 275, 282, 282, 283, 292, 301, 308, 310, 311, 318, 335, 365, 381, 563, 569, 570, 583, 585, 588, 589, 593, 605, 608, 609, 615, 729, 733, 735, 743, 744, 744, 898, 899, 903, 904, 907, 908, 1117, 1130, 1133, 1146, 1150, 1214, 1297, 1299, 1302, 1327, 1332, 1339], "q = (0, 0, 3/2) ≡ (0, 1, 1/2)": [50, 50, 52, 52, 61, 62, 70, 70, 71, 76, 76, 80, 93, 93, 102, 103, 103, 108, 108, 124, 136, 136, 144, 153, 153, 153, 162, 164, 168, 168, 182, 182, 196, 197, 197, 208, 231, 236, 236, 254, 254, 255, 265, 265, 270, 270, 272, 283, 283, 284, 284, 291, 298, 307, 310, 310, 310, 352, 367, 367, 563, 563, 569, 585, 588, 588, 589, 589, 606, 609, 609, 614, 729, 729, 735, 742, 742, 748, 898, 898, 904, 904, 908, 908, 1121, 1129, 1129, 1152, 1152, 1212, 1299, 1299, 1300, 1320, 1340, 1340]}, "dispersion_cm-1": {"(ζ, 0, 0)": {"ζ = 0": [0, 0, 0, 61, 63, 66, 68, 71, 71, 81, 82, 83, 91, 96, 99, 99, 115, 121, 121, "…", 1301, 1313, 1313, 1320, 1323, 1332], "ζ = 3/4*": [47, 48, 54, 58, 63, 66, 68, 70, 73, 76, 77, 83, 89, 92, 98, "…", 1299, 1304, 1327, 1335, 1336], "ζ = 3/2": [48, 49, 52, 55, 55, 64, 71, 72, 76, 77, 81, 86, 87, 96, 97, "…", 1299, 1302, 1327, 1332, 1339]}, "(ζ, ζ, 0)": {"ζ = 0": [0, 0, 0, 61, 63, 66, 68, 71, 71, 81, 82, 83, 91, 96, 99, 99, 115, 121, 121, "…", 1301, 1313, 1313, 1320, 1323, 1332], "ζ = 1/3*": [37, 38, 54, 57, 64, 67, 69, 71, 73, 77, 83, 84, 85, 90, 95, "…", 1300, 1306, 1325, 1331, 1337], "ζ = 1/2": [48, 49, 52, 55, 55, 64, 71, 72, 76, 77, 81, 86, 87, 96, 97, "…", 1299, 1302, 1327, 1332, 1339]}, "(0, 0, ζ)": {"ζ = 0": [0, 0, 0, 61, 61, 68, 69, 71, 71, 81, 81, 83, 91, 96, 99, 99, 115, 115, 123, 129, 129, 146, 146, 153, "…", 1209, 1301, 1301, 1313, 1313, 1323, 1334], "ζ = 3/4*": [50, 50, 58, 58, 59, 62, 62, 64, 67, 80, 85, 85, 92, 92, 108, 109, 109, 115, 122, 122, 128, 133, "…", 1215, 1298, 1302, 1302, 1328, 1328, 1332], "ζ = 3/2": [50, 50, 52, 52, 61, 62, 70, 70, 71, 76, 76, 80, 93, 93, 102, 103, 103, 108, 108, 124, 136, 136, 144, "…", 1212, 1299, 1299, 1300, 1320, 1340, 1340]}}, "density_of_states": {"bin_width_cm-1": 100, "percent_of_modes": [16, 20, 19, 8, 0, 9, 4, 6, 2, 4, 0, 5, 2, 5]}, "mean_frequency_cm-1": 447, "mean_frequency_by_element_cm-1": {"Ba": 100, "Pd": 245, "B": 871, "O": 451}, "debye_temperature_of_the_mean_frequency_K": 857, "widest_gap_cm-1": 208, "branch_groups": [{"branches": 36, "range_cm-1": [0, 211], "kinetic_energy_percent": {"Ba": 56, "O": 36}}, {"branches": 24, "range_cm-1": [224, 385], "kinetic_energy_percent": {"O": 83}}, {"branches": 3, "range_cm-1": [563, 570], "kinetic_energy_percent": {"O": 93}}, {"branches": 9, "range_cm-1": [583, 618], "kinetic_energy_percent": {"O": 89}}, {"branches": 6, "range_cm-1": [729, 748], "kinetic_energy_percent": {"B": 78, "O": 22}}, {"branches": 6, "range_cm-1": [898, 908], "kinetic_energy_percent": {"O": 98}}, {"branches": 6, "range_cm-1": [1116, 1216], "kinetic_energy_percent": {"B": 71, "O": 29}}, {"branches": 6, "range_cm-1": [1293, 1340], "kinetic_energy_percent": {"B": 74, "O": 26}}], "zero_point_energy_meV_per_atom": 83.1, "vibrational_free_energy_meV_per_atom": {"50 K": 83, "100 K": 80, "200 K": 69, "298 K": 50, "600 K": -40, "1000 K": -212}, "vibrational_entropy_J_per_K_mol_atoms": {"50 K": 2.4, "100 K": 7.0, "200 K": 15.1, "298 K": 21.5, "600 K": 35.2, "1000 K": 46.9}, "isochoric_heat_capacity_J_per_K_mol_atoms": {"50 K": 4.3, "100 K": 9.1, "200 K": 14.3, "298 K": 17.3, "600 K": 21.8, "1000 K": 23.6}, "isochoric_specific_heat_at_298_K_J_per_g_K": 0.39, "mean_on_site_force_constant_N_per_m": {"Ba": 106, "Pd": 503, "B": 584, "O": 284}, "rms_displacement_along_one_axis_at_298_K_Å": {"Ba": 0.099, "Pd": 0.07, "B": 0.089, "O": 0.105}, "rms_displacement_along_one_axis_at_0_K_Å": {"Ba": 0.039, "Pd": 0.031, "B": 0.055, "O": 0.062}, "rms_displacement_by_axis_at_298_K_Å": {"Ba": {"c": 0.097, "perpendicular to c": 0.1}, "Pd": {"c": 0.063, "perpendicular to c": 0.073}, "B": {"c": 0.085, "perpendicular to c": 0.091}, "O": {"c": 0.1, "perpendicular to c": 0.107}}}, "ground_state": {"method": "r²SCAN", "program": "dft", "energy_above_hull_meV_per_atom": 0, "magnetic_order": "none"}, "notes_on_the_results": {"notes": ["The zone's boundary is listed only where a wave doubles the cell. The softest mode there has 75% of its kinetic energy on Ba and 14% on O. Ba moves furthest."]}, "run_times": {"this_property": ["r²SCAN single point, 150 runs: from 10 s (32 atoms, 4×4×4 k-mesh) to 55 s (64 atoms, 32 k-points) on 16 vCPUs, summing to 87 min.", "r²SCAN DFPT permittivity and Born charges with their ground state (32 atoms, 28 k-points, further k-points of its own for the field's response): 34 s on 16 vCPUs (AMD EPYC).", "phonopy, phonon spectrum and thermal properties from given force constants (32 atoms): 8 s on 4 vCPUs (AMD EPYC).", "phonopy, phonon density of states from given force constants (32 atoms): 4 s on 4 vCPUs (AMD EPYC).", "phonopy, phonon dispersion from given force constants (32 atoms): 2 s on 4 vCPUs (AMD EPYC).", "Together these used 23 vCPU-hours."]}}